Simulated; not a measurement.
{"series": "Adsorption of MeSH on TiN(111)", "what_changes": "how the surface is ended", "about": "These values are gathered from the members' own records, and the series may have further members that aren't given here. A pair of members is compared in the methods that have both. The methods disagree on it if two put it in opposite orders, each by more than any stated margin, and it's otherwise too close to tell if one is within that margin. Signs are counted likewise. A percentage is null where the mean size is within the margin. Agreement between methods doesn't show that they're right.", "quantities": [{"quantity": "adsorption energy, in eV", "methods_and_checks": ["Plane-wave PAW DFT, with one adsorbate in a periodic slab's cell. A learned potential proposed the poses, r²SCAN+rVV10 relaxed the best, and the other functionals took its lowest structure, which they relaxed again on metals and left as it was elsewhere, so another form may be lower in them. Each value is for the lowest structure found in which the adsorbate stays whole, counted from the clean slab and the free adsorbate, and is negative for binding. A member that reacted in every start, or in effect in its lowest structure, is missing. Reactions weren't searched for and no barrier was calculated, so a member with no remark on a lower product may be only metastable too. Members can also differ in their cell, as each one's coverage shows, and unlike surfaces in their slab's thickness and in how fully they're ended."], "members": [{"member": "TiN(111), with a full layer of NH in the places of the next N", "note": "1.1 per nm²; no bond to the surface; its class is unchecked against measurements", "r²SCAN+rVV10": -0.34, "rev-vdW-DF2": -0.29, "vdW-DF2": -0.29}, {"member": "TiN(111), with a full layer of O in the places of the next N", "note": "1.1 per nm²; S bonded to the surface's Ti at 2.68 Å; its class is unchecked against measurements; its own record has a doubt", "r²SCAN+rVV10": -0.41, "rev-vdW-DF2": -0.36, "vdW-DF2": -0.8, "RPBE": -0.04}, {"member": "TiN(111), with a full layer of O in the places of the next N, and H on one O in three", "note": "1.1 per nm²; hydrogen-bonded; its class is unchecked against measurements", "r²SCAN+rVV10": -0.58, "rev-vdW-DF2": -0.56, "vdW-DF2": -0.51}], "agreement": {"margin": 0.05, "all methods": {"on_each_member's_sign": {"agree": 2, "disagree": 0, "too_close_to_tell": 1}, "on_each_pair's_order": {"agree": 2, "disagree": 1}}, "rev-vdW-DF2 against r²SCAN+rVV10": {"on_each_member's_sign": {"agree": 3, "disagree": 0}, "on_each_pair's_order": {"agree": 3, "disagree": 0}, "mean_difference": 0.04, "mean_absolute_difference_as_percent_of_the_mean_size": 9.0, "mean_absolute_difference_in_changes_between_members_as_percent_of_their_mean_size": 12.5}, "vdW-DF2 against r²SCAN+rVV10": {"on_each_member's_sign": {"agree": 3, "disagree": 0}, "on_each_pair's_order": {"agree": 2, "disagree": 1}, "mean_difference": -0.09, "mean_absolute_difference_as_percent_of_the_mean_size": 38.3, "mean_absolute_difference_in_changes_between_members_as_percent_of_their_mean_size": 191.7}}}]}